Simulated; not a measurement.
{"material": "Fm-3m NdTe(100) on R-3 In₆WO₁₂(11-20)", "family": "metals on semiconductors and insulators", "design": {"substrate": "In6WO12", "film": "NdTe", "fit": 1}, "method": "One abrupt interface between two stoichiometric slabs in vacuum, at 0 K, with the film strained to the substrate. Indices are on the axes of each space group's standard setting. Each crystal was relaxed beforehand in r²SCAN+rVV10 in VASP. The learned potential PET-MAD ranked its faces and endings, and with D3 chose the arrangement, and but for magnetic metals and some other magnets set the film's thinning and inner displacements and each slab's far face, which DFT holds as they are. r²SCAN+rVV10 in our DFT code (PAW, 480 eV, dipole correction) relaxed up to 6 Å on each side of the interface, and the same atoms of each slab alone, for up to three pairs of endings. The values are those of the pair with the highest work of separation less the cost of its two cuts, which is the potential's less what the bare slabs gain in DFT. Band edges are those of the unstrained bulk crystals in HSE06, plus any spin–orbit shift from r²SCAN in VASP, lined up by the atoms' potentials in each slab's middle, and followed to the interface along any field there.", "check_against_measurements": {"summary": "The barriers were compared with published measurements on 249 pairs, whatever face was measured and with a pair's two barriers related by its measured gap, and were 0.45 eV off for electrons and 0.53 for holes (root mean square), with the largest misses on wide gaps. Their differences between two substrates under one metal beat predicting none, though for electrons only narrowly without the gaps of over 5 eV, but those between two metals on one substrate didn't: they were 0.44 eV off against 0.38, though 70% of those measured at 0.2 eV or more had the right sign. The works were compared with those of 62 pairs, mostly from liquid drops on ceramics or glass and then raised by 28% (the median by which the solid metals' calculated surface energies exceed their liquids' measured surface tensions), and were 0.76 J/m² too high on average, most of all on nitrides, SiC and diamond, and their differences were worse than predicting none (1.04 against 0.54 J/m²). The dipole is unchecked. Where two metals' barriers were calculated to differ by 0.65 eV or more, the measured difference was typically a third of that, so a ranking of metals is the calculation's, and may not hold in real contacts. The 25 electron barriers that were calculated at 0.6 eV or less, with 1.5 eV or more for holes, were 0.5 eV too low on average. About a fifth of the library was added after this comparison: most of its magnets, ordered alloys and semimetals, every crystal of over 24 atoms, and those with Pr, Nd or a noble gas. Eleven electron barriers with those metals, seven of them Cr's, were then 0.77 eV off, or 0.43 without Cr on BN, which was 2.2 eV too low. Three more were stopped unfinished.", "properties": {"electron barrier": {"bar": "missed, with an error in a change of substrate of 0.63 eV, against a bar of 0.40 and 1.31 for predicting no change", "least_change_taken_as_resolved": "0.65 eV"}, "hole barrier": {"bar": "missed, with an error in a change of substrate of 0.80 eV, against a bar of 0.40 and 1.71 for predicting no change", "least_change_taken_as_resolved": "0.8 eV"}}, "failed": {"a barrier's change between two metals on one substrate": "an error of 0.44 eV, against a bar of 0.40 and 0.38 for predicting no change", "work of separation": "an error in a change of 1.04 J/m², against a bar of 0.45 and 0.54 for predicting no change"}}, "known_limit": "Against measurements of liquid metals on crystals with a gap, this method's works of separation did worse than predicting no change. They are those of ideal, clean faces, and can be many times the measured ones, above all on diamond, SiC and nitrides.", "warnings": ["The 4f electrons of Nd are held in the core, as for a trivalent atom, by pslibrary's PAW files with an added f projector that was set by agreement with VASP.", "Nothing tests how far the two crystals would react in time, or whether this interface could be grown. Other faces, endings or oxygen contents can give very different values."], "caution": "Some of these results are doubtful; see the notes after them.", "substrate": {"formula": "In6WO12", "space_group": "R-3", "lattice_lengths_A": [9.497, 9.497, 8.948], "face": "(11-20)", "cells_in_the_ending": 1, "outer_planes_before_relaxing": "InO, InO at 0.7 Å, InO₃ at 1.3 Å, O at 1.6 Å", "on_the_relaxed_bare_face": "each element's outermost atom lies at a depth of 0.0 Å for O, 0.3 Å for In and 1.8 Å for W", "hse06_gap_eV": 3.72, "r2scan_rvv10_gap_without_spin_orbit_coupling_eV": 2.7, "spin_orbit_coupling_included": true, "bare_ionisation_energy_eV": 6.9, "bare_electron_affinity_eV": 3.18}, "film": {"formula": "NdTe", "space_group": "Fm-3m", "lattice_lengths_A": [6.339, 6.339, 6.339], "face": "(100)", "cells_in_the_ending": 1, "outer_planes_before_relaxing": "NdTe, NdTe at 3.2 Å", "on_the_relaxed_bare_face": "each element's outermost atom lies at a depth of 0.0 Å for Te and 0.6 Å for Nd", "note": "The lattice lengths are the unstrained crystal's, and the bare levels the strained film's.", "bare_work_function_eV": 3.1}, "fit": "5 cells of NdTe(100) on 2 of In₆WO₁₂(11-20), with [001] along [1-10-1], in 98.1 Å² and 192 atoms; the film is strained by +1.5% and −3.7% in the plane and +0.4% along its normal", "values": {"electron_barrier_eV": -0.29, "hole_barrier_eV": 4.01, "work_of_separation_J_per_m2": 1.91, "shortest_distance_across_A": 2.22, "interface_dipole_eV": 0.2}, "standard_errors": {"electron_barrier_eV": 0.29, "hole_barrier_eV": 0.29, "interface_dipole_eV": 0.29}, "definitions": {"electron_barrier_eV": "The substrate's conduction edge less the Fermi level.", "hole_barrier_eV": "The Fermi level less the substrate's valence edge.", "work_of_separation_J_per_m2": "The energy to part the interface into two relaxed slabs, with the film still strained.", "shortest_distance_across_A": "The shortest distance between an atom of the substrate and one of the film.", "interface_dipole_eV": "How far joining raises the film's levels against the substrate's, from where a common vacuum level puts them.", "standard_errors": "Rough allowances for tied endings, a field in a slab, charge in r²SCAN's bands or a semimetal's gap on the k-mesh. They aren't statistical, and leave out the method's own error."}, "search": ["the learned potential PET-MAD, with D3's dispersion, relaxed 32 placings, and has a work of separation of 2.19 J/m² for this one", "In₆WO₁₂ ends, before relaxing and in one cell of its face, in InO, InO at 0.7 Å, InO₃ at 1.3 Å, O at 1.6 Å", "NdTe ends, before relaxing and in one cell of its face, in NdTe, NdTe at 3.2 Å", "the potential has no spin, and was given La in place of Nd"], "other_endings": [], "bonding": "shortest distance across 2.22 Å (Nd–O, the film's atom first); contacts within 1.17 times their covalent radii and 0.7 Å of both atoms' shortest: Nd–O 12.2 per nm² at 2.22–2.52 Å, Nd–In 1.0 per nm² at 3.03 Å, Te–In 2.0 per nm² at 3.17–3.27 Å", "structure": {"cell_A": [[6.242, 0.0, 0.0], [2.311, 15.721, 0.0], [0.0, 0.0, 44.8]], "symbols": "In O O In O O In O O W O O In O O In O O In In O O In O O In O O W O O In O O In O O In In O O In O O In O O W O O In O O In O O In In O O In O O In O O W O O In O O In O O In In O O In O O In O O W O O In O O In O O In In O O In O O In O O W O O In O O In O O In In O O In O O In O O W O O In O O In O O In In O O In O O In O O W O O In O O In O O In Nd Te Nd Te Nd Te Nd Te Nd Te Nd Te Nd Te Nd Te Nd Te Nd Te Nd Te Nd Te Nd Te Nd Te Nd Te Nd Te Nd Te Nd Te Nd Te Nd Te", "substrate_atoms": 152, "positions_from_the_learned_potential_A": [[3.83, 1.02, 7.14], [1.07, 6.94, 6.86], [4.8, 2.82, 7.28], [5.41, 7.38, 7.71], [1.91, 1.54, 7.61], [4.51, 5.46, 7.7], [2.42, 5.69, 8.02], [3.37, 7.83, 8.01], [0.69, 4.39, 8.13], [5.3, 3.9, 8.68], [3.31, 3.83, 9.31], [1.12, 0.06, 9.78], [1.92, 2.17, 9.63], [5.89, 2.43, 9.74], [2.12, 6.32, 9.97], [5.32, 0.31, 10.24], [5.44, 4.95, 10.38], [3.44, 0.97, 10.76], [6.54, 6.83, 11.07], [3.08, 4.92, 11.27], [1.83, 3.04, 11.55], [3.91, 6.85, 11.96], [6.2, 3.64, 12.21], [1.15, 5.54, 12.42], [5.6, 1.55, 12.62], [3.32, 1.81, 12.69], [4.17, 3.9, 12.7], [1.79, 0.23, 12.89], [6.24, 0.0, 13.56], [2.48, 7.63, 14.22], [6.35, 3.96, 14.41], [0.95, 6.05, 14.42], [4.92, 6.31, 14.49], [3.13, 2.32, 14.69], [4.32, 4.22, 14.9], [0.37, 1.01, 15.15], [2.45, 4.84, 15.54], [1.27, 2.93, 15.77], [3.98, 1.0, 16.09], [7.09, 6.95, 16.32], [4.89, 2.92, 16.7], [5.22, 7.57, 16.96], [2.13, 1.61, 17.17], [4.62, 5.48, 17.36], [2.34, 5.74, 17.44], [3.19, 7.83, 17.45], [0.81, 4.16, 17.64], [5.26, 3.93, 18.3], [3.47, 3.7, 18.96], [1.09, 0.03, 19.15], [1.93, 2.12, 19.17], [5.9, 2.38, 19.24], [2.14, 6.25, 19.44], [5.3, 0.29, 19.65], [5.61, 4.98, 19.93], [3.42, 0.87, 20.38], [6.58, 6.85, 20.45], [3.0, 4.9, 20.79], [1.81, 3.01, 21.07], [3.89, 6.85, 21.51], [6.22, 3.74, 21.62], [1.19, 5.63, 21.93], [5.66, 1.53, 22.03], [3.22, 1.8, 22.23], [4.17, 3.82, 22.09], [1.86, 0.09, 22.56], [6.21, 0.1, 22.97], [2.31, 8.07, 23.65], [6.39, 3.88, 23.76], [1.01, 6.19, 23.97], [4.29, 6.18, 24.09], [3.19, 2.33, 24.21], [4.37, 4.02, 24.22], [0.33, 1.08, 24.6], [4.43, 4.37, 26.3], [1.32, 2.91, 25.25], [1.86, 8.88, 7.14], [5.34, 14.8, 6.86], [2.83, 10.68, 7.28], [3.45, 15.24, 7.71], [6.19, 9.4, 7.61], [2.54, 13.33, 7.7], [6.69, 13.55, 8.02], [7.65, 15.69, 8.01], [4.97, 12.25, 8.13], [3.34, 11.76, 8.68], [7.58, 11.69, 9.31], [5.39, 7.92, 9.78], [6.2, 10.03, 9.63], [3.92, 10.29, 9.74], [6.4, 14.18, 9.97], [3.36, 8.17, 10.24], [3.48, 12.81, 10.38], [1.48, 8.83, 10.76], [4.57, 14.69, 11.07], [7.36, 12.78, 11.27], [6.11, 10.9, 11.55], [8.19, 14.71, 11.96], [4.24, 11.5, 12.21], [5.43, 13.4, 12.42], [3.64, 9.42, 12.62], [7.6, 9.67, 12.69], [2.2, 11.76, 12.7], [6.07, 8.09, 12.89], [4.28, 7.86, 13.56], [6.76, 15.49, 14.22], [4.38, 11.82, 14.41], [5.23, 13.91, 14.42], [2.95, 14.17, 14.49], [7.4, 10.18, 14.69], [2.35, 12.08, 14.9], [4.64, 8.87, 15.15], [6.72, 12.7, 15.54], [5.55, 10.79, 15.77], [2.02, 8.86, 16.09], [5.12, 14.82, 16.32], [2.93, 10.78, 16.7], [3.25, 15.43, 16.96], [6.41, 9.47, 17.17], [2.65, 13.35, 17.36], [6.62, 13.6, 17.44], [7.46, 15.69, 17.45], [5.09, 12.02, 17.64], [3.29, 11.79, 18.3], [7.74, 11.56, 18.96], [5.37, 7.89, 19.15], [6.21, 9.98, 19.17], [3.93, 10.24, 19.24], [6.42, 14.11, 19.44], [3.33, 8.15, 19.65], [3.62, 12.79, 19.98], [1.47, 8.73, 20.44], [4.58, 14.68, 20.48], [7.27, 12.74, 20.79], [6.1, 10.83, 21.11], [8.27, 14.62, 21.55], [4.22, 11.54, 21.69], [5.49, 13.4, 21.92], [3.73, 9.47, 22.2], [7.56, 9.68, 22.34], [2.13, 11.74, 22.25], [5.97, 8.13, 22.72], [4.17, 7.84, 23.04], [6.91, 15.35, 23.81], [4.27, 11.91, 23.83], [5.18, 13.97, 23.9], [3.06, 14.25, 24.37], [7.37, 10.42, 24.45], [2.16, 12.33, 24.3], [4.47, 8.53, 24.99], [6.63, 13.26, 25.43], [5.26, 10.61, 25.24], [5.41, 15.57, 37.45], [2.29, 15.56, 37.94], [2.3, 15.56, 34.55], [5.42, 15.56, 34.35], [5.47, 15.6, 30.97], [2.35, 15.5, 31.34], [8.03, 15.33, 26.11], [5.1, 15.61, 27.72], [6.06, 2.99, 37.45], [2.94, 2.99, 37.94], [2.95, 2.98, 34.55], [6.07, 2.98, 34.35], [6.08, 2.96, 31.18], [2.96, 3.03, 31.2], [3.16, 3.25, 27.78], [6.12, 2.23, 28.25], [5.74, 9.28, 37.45], [2.62, 9.28, 37.94], [2.62, 9.27, 34.55], [5.75, 9.27, 34.35], [5.74, 9.28, 31.15], [2.62, 9.3, 31.28], [2.3, 8.98, 25.85], [5.85, 9.17, 28.11], [2.78, 6.13, 37.45], [5.9, 6.13, 37.94], [5.91, 6.13, 34.55], [2.79, 6.13, 34.35], [2.7, 6.19, 31.12], [5.82, 6.11, 31.23], [5.14, 6.5, 26.39], [2.24, 6.36, 27.98], [2.46, 12.42, 37.45], [5.58, 12.42, 37.94], [5.58, 12.41, 34.55], [2.46, 12.41, 34.35], [2.53, 12.41, 31.09], [5.65, 12.45, 31.11], [5.78, 12.47, 27.6], [2.63, 12.17, 27.81]], "relaxed_positions_A": [[3.83, 1.02, 7.14], [1.07, 6.94, 6.86], [4.8, 2.82, 7.28], [5.41, 7.38, 7.71], [1.91, 1.54, 7.61], [4.51, 5.46, 7.7], [2.42, 5.69, 8.02], [3.37, 7.83, 8.01], [0.69, 4.39, 8.13], [5.3, 3.9, 8.68], [3.31, 3.83, 9.31], [1.12, 0.06, 9.78], [1.92, 2.17, 9.63], [5.89, 2.43, 9.74], [2.12, 6.32, 9.97], [5.32, 0.31, 10.24], [5.44, 4.95, 10.38], [3.44, 0.97, 10.76], [6.54, 6.83, 11.07], [3.08, 4.92, 11.27], [1.83, 3.04, 11.55], [3.91, 6.85, 11.96], [6.2, 3.64, 12.21], [1.15, 5.54, 12.42], [5.6, 1.55, 12.62], [3.32, 1.81, 12.69], [4.17, 3.9, 12.7], [1.79, 0.23, 12.89], [6.24, 0.0, 13.56], [2.48, 7.63, 14.22], [6.35, 3.96, 14.41], [0.95, 6.05, 14.42], [4.92, 6.31, 14.49], [3.13, 2.32, 14.69], [4.32, 4.22, 14.9], [0.37, 1.01, 15.15], [2.45, 4.84, 15.54], [1.27, 2.93, 15.77], [3.98, 1.0, 16.09], [7.09, 6.95, 16.32], [4.89, 2.92, 16.7], [5.22, 7.57, 16.96], [2.13, 1.61, 17.17], [4.62, 5.48, 17.36], [2.34, 5.74, 17.44], [3.19, 7.83, 17.45], [0.81, 4.16, 17.64], [5.26, 3.93, 18.3], [3.47, 3.7, 18.96], [1.09, 0.03, 19.15], [1.93, 2.12, 19.17], [5.9, 2.38, 19.24], [2.14, 6.25, 19.44], [5.3, 0.29, 19.65], [5.64, 4.96, 19.9], [3.42, 0.89, 20.34], [6.57, 6.86, 20.48], [2.98, 4.92, 20.82], [1.81, 3.03, 21.06], [3.89, 6.85, 21.49], [6.22, 3.73, 21.67], [1.18, 5.64, 21.95], [5.63, 1.54, 22.04], [3.25, 1.81, 22.21], [4.18, 3.86, 22.1], [1.86, 0.11, 22.5], [6.23, 0.11, 22.99], [2.32, 8.05, 23.67], [6.4, 3.88, 23.79], [0.97, 6.24, 23.97], [4.3, 6.19, 24.08], [3.2, 2.33, 24.19], [4.37, 4.03, 24.27], [0.37, 1.07, 24.6], [4.52, 4.44, 26.31], [1.36, 2.9, 25.24], [1.86, 8.88, 7.14], [5.34, 14.8, 6.86], [2.83, 10.68, 7.28], [3.45, 15.24, 7.71], [6.19, 9.4, 7.61], [2.54, 13.33, 7.7], [6.69, 13.55, 8.02], [7.65, 15.69, 8.01], [4.97, 12.25, 8.13], [3.34, 11.76, 8.68], [7.58, 11.69, 9.31], [5.39, 7.92, 9.78], [6.2, 10.03, 9.63], [3.92, 10.29, 9.74], [6.4, 14.18, 9.97], [3.36, 8.17, 10.24], [3.48, 12.81, 10.38], [1.48, 8.83, 10.76], [4.57, 14.69, 11.07], [7.36, 12.78, 11.27], [6.11, 10.9, 11.55], [8.19, 14.71, 11.96], [4.24, 11.5, 12.21], [5.43, 13.4, 12.42], [3.64, 9.42, 12.62], [7.6, 9.67, 12.69], [2.2, 11.76, 12.7], [6.07, 8.09, 12.89], [4.28, 7.86, 13.56], [6.76, 15.49, 14.22], [4.38, 11.82, 14.41], [5.23, 13.91, 14.42], [2.95, 14.17, 14.49], [7.4, 10.18, 14.69], [2.35, 12.08, 14.9], [4.64, 8.87, 15.15], [6.72, 12.7, 15.54], [5.55, 10.79, 15.77], [2.02, 8.86, 16.09], [5.12, 14.82, 16.32], [2.93, 10.78, 16.7], [3.25, 15.43, 16.96], [6.41, 9.47, 17.17], [2.65, 13.35, 17.36], [6.62, 13.6, 17.44], [7.46, 15.69, 17.45], [5.09, 12.02, 17.64], [3.29, 11.79, 18.3], [7.74, 11.56, 18.96], [5.37, 7.89, 19.15], [6.21, 9.98, 19.17], [3.93, 10.24, 19.24], [6.42, 14.11, 19.44], [3.33, 8.15, 19.65], [3.66, 12.78, 19.94], [1.46, 8.74, 20.42], [4.57, 14.69, 20.52], [7.25, 12.76, 20.82], [6.1, 10.84, 21.1], [8.27, 14.65, 21.52], [4.22, 11.53, 21.71], [5.47, 13.4, 21.95], [3.69, 9.45, 22.16], [7.58, 9.67, 22.34], [2.13, 11.75, 22.24], [5.97, 8.12, 22.7], [4.16, 7.84, 23.04], [6.93, 15.35, 23.83], [4.27, 11.86, 23.86], [5.2, 13.96, 23.95], [3.07, 14.24, 24.32], [7.35, 10.39, 24.44], [2.16, 12.31, 24.32], [4.48, 8.57, 24.96], [6.67, 13.25, 25.43], [5.3, 10.61, 25.25], [5.42, 15.53, 37.21], [2.3, 15.53, 37.69], [2.31, 15.53, 34.31], [5.43, 15.52, 34.11], [5.44, 15.56, 30.92], [2.33, 15.49, 31.09], [8.05, 15.25, 26.09], [5.17, 15.61, 27.65], [6.07, 2.96, 37.21], [2.95, 2.95, 37.69], [2.95, 2.95, 34.31], [6.08, 2.95, 34.11], [6.1, 2.91, 30.98], [2.97, 3.0, 31.01], [3.2, 3.29, 27.72], [6.13, 2.19, 28.07], [5.75, 9.24, 37.21], [2.63, 9.24, 37.69], [2.63, 9.24, 34.31], [5.75, 9.24, 34.11], [5.77, 9.25, 31.04], [2.65, 9.28, 31.04], [2.32, 9.02, 25.85], [5.9, 9.21, 28.02], [2.79, 6.1, 37.21], [5.91, 6.1, 37.69], [5.91, 6.09, 34.31], [2.79, 6.09, 34.11], [2.73, 6.18, 30.99], [5.85, 6.09, 31.02], [5.14, 6.57, 26.34], [2.21, 6.36, 27.84], [2.46, 12.39, 37.21], [5.58, 12.39, 37.69], [5.59, 12.38, 34.31], [2.47, 12.38, 34.11], [2.52, 12.38, 30.97], [5.64, 12.41, 30.95], [5.77, 12.48, 27.59], [2.63, 12.18, 27.7]], "largest_force_eV_per_A": 0.06}, "notes_on_the_results": {"warnings": ["The Fermi level has reached r²SCAN's own conduction band, whose carriers hold it back, so the barriers are less sure. The edges are read just behind the relaxed atoms.", "A negative barrier's size isn't reliable, since the edges were corrected after the charge had settled, and the k-mesh misses the band's extremum. It means that there is little or no barrier, and that the other is about the gap.", "The joined cell has rearranged, moving an atom of O in In₆WO₁₂ by 2.5 Å and an atom of Nd in NdTe by 2.0 Å, and another search could end elsewhere.", "The crystals have begun to react or mix, and the values include that. These atoms have lost at least half of their shortest bonds to their own crystal, and are bonded to the other: 1 O of In₆WO₁₂ (from In to Nd)."]}, "run_times": ["structure search with the learned potential PET-MAD and D3 (192 atoms): 541 s on 16 vCPUs (Intel Xeon).", "r²SCAN+rVV10 potentials and edges of a bulk crystal in our DFT code (19 atoms): 9 s on 16 vCPUs (Intel Xeon).", "HSE06 band edges of a bulk crystal in our DFT code (19 atoms): 12 s on 60 vCPUs (AMD EPYC).", "r²SCAN+rVV10 relaxation of a slab in our DFT code, 3 runs (40 to 192 atoms): 86 to 1,178 s each on 16 vCPUs (AMD EPYC, Intel Xeon).", "r²SCAN+rVV10 single point of a slab in our DFT code (192 atoms): 334 s on 60 vCPUs (AMD EPYC).", "r²SCAN+rVV10 single point of a slab in our DFT code, 2 runs (40 to 152 atoms): 62 to 406 s each on 16 vCPUs (Intel Xeon)."]}